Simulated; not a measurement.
{"title": "Electromigration barriers: the Zr vacancy in Al3Zr", "crystal": {"formula": "Al3Zr", "structure": "D023", "space group": "I4/mmm (139)", "r²SCAN conventional cell's edges in Å, and its angles": [4.002, 4.002, 17.224, 90.0, 90.0, 90.0]}, "method": "Plane-wave PAW DFT in our DFT code, in a periodic cell of 128 sites, at the perfect crystal's lattice at 0 K, with no spin–orbit coupling or zero-point energy. The learned potential PET-MAD proposed the starting structures, and gives none of the values. Structures and vibrations are r²SCAN's, without spin, with 0.25 eV of Gaussian smearing and k-points about 0.22 Å⁻¹ apart. Energies are single points on an interpolated mesh that is three times as fine, extrapolated from 0.15 eV of smearing to none, each with a search for lower electronic and magnetic states at 0.36 Å⁻¹. PBEsol and RPBE take those structures, scaled to their own volumes of the crystal. The smooth cutoff's middle is 360 eV in r²SCAN and 360 eV in the others. Each energy is corrected to zero pressure, by r²SCAN's stress and bulk modulus.", "lab_check": "This method missed its lab check. The main method differed from the measured values of 12 energies of vacancies' formation and migration by 12% on average; 5 elements' activation energies of self-diffusion by 3% on average; 5 elements' diffusion coefficients at high temperatures by a factor of 6.9 on average (all too low); 7 tracers' activation energies in compounds by 27% on average (5 too high); and 4 tracers' diffusion coefficients in compounds by a factor of 110 on average (all too low). Those are in Al, Co, Cu, Mo, MoSi2, Ni2Si, Ni3Al, NiAl, TiAl and W, and we found no firm value for Ru, Rh or Ir. Only the compounds' tracers were outside our limits. Compounds were taken as exactly stoichiometric, though a slight excess of one element can move their energies by more than these misses.", "our_tests": "In r²SCAN, in five or six crystals of high symmetry, cells of over twice the size moved 24 single defects' formation energies by 2% on average (0.13 eV at most), and 10 vacancies' barriers by 2% (0.08 eV). One of those cells' 9 searches for an interstitial missed its lowest form, by 0.2 eV. Denser k-points moved such energies by under 1% on average, and prefactors by up to threefold. A second search, on another potential, repeated 20 of 20 defects' barriers, and VASP's single points differed on 13 by under 1% on average (0.04 eV at most). A search can still miss a lower form or route. ", "about": "As this defect travels it carries 1 Zr atom the other way. A migration barrier is the highest saddle of the lowest route found on which the defect advances without end, over the lowest form that has the same atoms, which needn't lie on that route. How much it carries depends on its number too, so the activation energy adds its formation energy, with atoms taken from or given to the bulk. That is an effective energy at 300 °C, with the chemical potentials that the bulk's single defects set at the exact composition. Rates are from classical harmonic transition-state theory, with the forms in equilibrium with each other, and are poor for barriers under about 0.15 eV. All methods use r²SCAN's vibrations of all the free atoms, in which any mode under 1.0 THz counts as that, but for a saddle's unstable one. Diffusion is that of a walk on the listed hops. A hop with no prefactor of its own takes that of r²SCAN's limiting one, and a form with no vibrations of its own takes the entropy of r²SCAN's lowest. The walk's count of parallel paths can be threefold off. The temperatures stand for a working chip, an accelerated test and the hottest step in making its wiring, at zero pressure. The current's force isn't calculated here. Lengths are in Å, volumes in Å³, charges in e and moments in μB. Bader charges are rough, and are left out where the program found their basins unstable.", "search": {"about": "The potential tried hops of near atoms of either element into an empty site, and of two in a chain where one alone fell back. The defect had to stay within about 5 Å across, with at most three further misplaced atoms or empty sites. It sought no saddle over 7 eV. r²SCAN screened the likely hops by single points, and refined the lowest routes by climbing-image elastic bands.", "on the potential": {"forms": 25, "elastic bands": 102}, "in r²SCAN": {"single points": 9, "relaxations": 3, "elastic bands": 2}}, "effective formation energy of its lowest form, eV": {"r²SCAN": 1.62, "PBEsol": 1.58, "RPBE": 1.43, "spread": "0.19 eV, or 13% of their mean size"}, "supercell": [[8.0032, -8.0032, 0.0], [-8.0032, -8.0032, 0.0], [0.0, 0.0, -17.2244]], "perfect crystal, in r²SCAN": {"Al": {"mean Bader charge": -0.28, "mean Bader volume": 17.48}, "Zr": {"mean Bader charge": 0.82, "mean Bader volume": 16.5}}, "forms, with energies over each method's lowest": [{"form": 1, "energy, eV": {"r²SCAN": 0.0, "PBEsol": 0.0, "RPBE": 0.0}, "in r²SCAN": {"parts": [{"part": "Zr vacancy", "neighbours": {"Al": "4 at 2.70, 4 at 2.80, 4 at 3.01"}, "neighbours in the perfect cell": {"Al": "4 at 2.83, 4 at 2.86, 4 at 3.02"}, "neighbours' mean Bader charges": {"Al": -0.22}}], "structure": {"elements, in order": "Al96Zr31", "positions": [[-0.0543, -10.0041, -8.5748], [-2.0008, -8.0574, -8.5748], [0.0142, -10.0042, -4.3292], [-2.0008, -7.9891, -4.3293], [-2.0009, -10.0041, -2.2379], [-2.0009, -10.0041, -15.0666], [1.9998, -12.003, -0.0038], [-0.0004, -10.0042, -0.0098], [2.0014, -12.0045, -12.9114], [0.0038, -10.0041, -12.921], [-0.0084, -11.9964, -10.7542], [-0.0921, -11.9128, -6.4731], [3.998, -10.0039, -8.6139], [1.9864, -8.0119, -8.5986], [3.9979, -10.0041, -4.3015], [1.9966, -7.9955, -4.3158], [1.9968, -10.0042, -2.2014], [2.001, -10.0041, -15.056], [-3.9928, -6.0166, -8.5986], [1.9866, -11.9961, -8.5986], [-4.0092, -6.0066, -4.3158], [1.9966, -12.0126, -4.3158], [-6.0025, -6.0025, -2.1676], [-6.0025, -6.0025, -15.0508], [-2.0009, -8.0037, -0.0098], [-3.9998, -6.0034, -0.0038], [-2.0009, -7.9994, -12.9211], [-4.0013, -6.0018, -12.9115], [-3.9932, -8.0117, -10.7542], [-3.9093, -8.0952, -6.473], [-0.0087, -6.0166, -8.5987], [-2.0007, -4.0052, -8.6139], [0.0078, -6.0066, -4.3158], [-2.0008, -4.0052, -4.3014], [-2.0009, -6.0064, -2.2013], [-2.0008, -6.0022, -15.0561], [1.9998, -8.0053, -0.0038], [-0.0019, -6.0035, -0.0038], [2.0013, -8.0036, -12.9114], [-0.0004, -6.0019, -12.9115], [-0.0085, -8.0116, -10.754], [-0.0921, -8.0953, -6.4731], [4.0102, -5.988, -8.5986], [2.0152, -3.9928, -8.5987], [3.9938, -5.9983, -4.3159], [2.0049, -4.0093, -4.3159], [2.0007, -6.0025, -2.1677], [2.0007, -6.0025, -15.0508], [6.0023, -8.0002, 0.0001], [4.0033, -6.0015, -0.0037], [6.0023, -8.0019, -12.9084], [4.0019, -6.0031, -12.9115], [4.0009, -8.0025, -10.7677], [3.9959, -7.9975, -6.4351], [-0.0087, -13.9912, -8.5986], [-2.0009, -11.9506, -8.575], [0.0077, -14.0015, -4.3159], [-2.0009, -12.0191, -4.3291], [6.0023, -5.9986, -2.2014], [6.0023, -6.0028, -15.0561], [-2.0009, -4.0048, 0.0002], [3.9985, -10.0041, 0.0002], [-2.0009, -4.0028, -12.9085], [4.0003, -10.0041, -12.9084], [-4.0023, -4.0022, -10.7677], [-4.0072, -4.0072, -6.4351], [0.0037, -2.0007, -8.6139], [6.0025, -7.9995, -8.6139], [0.0038, -2.0007, -4.3015], [6.0023, -7.9994, -4.3016], [-2.0009, -2.0008, -2.1707], [-2.0009, -2.0008, -15.0492], [2.0017, -3.9998, -0.0037], [0.0029, -2.0008, 0.0001], [2.0001, -4.0013, -12.9115], [0.0012, -2.0008, -12.9085], [0.0006, -4.0023, -10.7678], [0.0058, -4.007, -6.4349], [-3.9475, -10.004, -8.5752], [-5.988, -8.0118, -8.5987], [-4.0159, -10.0042, -4.329], [-5.9983, -7.9954, -4.3158], [2.0046, -2.0009, -2.2014], [2.0004, -2.0008, -15.0561], [-2.0009, -12.0047, -0.0098], [-4.0014, -10.0041, -0.0098], [-2.0009, -12.0086, -12.9211], [-4.0055, -10.0041, -12.9211], [4.01, -3.9931, -10.7543], [4.0936, -3.9095, -6.4732], [-6.0015, -8.0052, -0.0038], [-0.002, -14.0047, -0.0037], [-6.0031, -8.0035, -12.9115], [-0.0003, -14.0063, -12.9114], [0.0007, 0.0008, -10.7676], [0.0057, 0.0058, -6.4352], [-2.0008, -10.004, -10.6745], [-0.0003, -12.0047, -15.1873], [-0.0025, -12.0025, -2.0524], [1.9995, -10.004, -6.5648], [2.0035, -10.004, -10.6582], [-6.0023, -6.0024, -6.5679], [-6.0024, -6.0024, -10.6357], [-4.0014, -8.0035, -15.1873], [-3.9993, -8.0057, -2.0524], [-2.0006, -6.0035, -6.5648], [-2.0009, -5.9997, -10.6582], [-0.0003, -8.0036, -15.1873], [-0.0025, -8.0058, -2.0525], [2.0007, -6.0024, -6.568], [2.0008, -6.0024, -10.6357], [4.0016, -8.0034, -15.1828], [4.004, -8.0058, -2.0364], [6.0024, -6.001, -6.5649], [6.0024, -6.0051, -10.6582], [-4.0016, -4.0016, -15.1828], [-3.9991, -3.9992, -2.0364], [-2.0008, -2.0007, -6.5749], [-2.0008, -2.0007, -10.6506], [-0.0002, -4.0015, -15.1828], [-0.0026, -3.9992, -2.0364], [2.0023, -2.0006, -6.5649], [1.998, -2.0008, -10.6584], [4.0017, -4.0015, -15.1873], [4.0039, -3.9993, -2.0524], [-0.0002, -0.0002, -15.1828], [-0.0026, -0.0025, -2.0365]]}}}, {"form": 2, "energy, eV": {"r²SCAN": 2.25, "PBEsol": 2.14, "RPBE": 2.03}, "in r²SCAN": {"parts": ["Zr vacancy", "Al on Zr's site", {"part": "Zr on Al's site", "site's multiplicity and symmetry": "4, 4mm"}], "the parts' distances from each other, from an antisite's lattice site": [4.0, 2.83, 2.83]}}], "hops, with energies likewise": [{"hop": 1, "from form": 2, "to form": 2, "moves": ["Al goes 2.46 Å, from Zr's site to Al's site", "Al goes 2.46 Å, from Al's site to Zr's site"], "saddle, eV": {"r²SCAN": 2.98, "PBEsol": 2.73, "RPBE": 2.59}}, {"hop": 2, "from form": 1, "to form": 2, "moves": ["Al goes 2.89 Å along about ⟨1-10⟩, from Al's site to Zr's site", "Zr goes 2.61 Å, from Zr's site to Al's site"], "saddle, eV": {"r²SCAN": 3.64, "PBEsol": 3.45, "RPBE": 3.29}, "r²SCAN Vineyard prefactor from form 1, THz": 330.0}], "directions": {"in the basal plane": {"the hops in one period of r²SCAN's route, each in some orientation and sense": [2, 1, 2], "limiting hop": {"r²SCAN": 2, "PBEsol": 2, "RPBE": 2}, "migration barrier, eV": {"r²SCAN": 3.64, "PBEsol": 3.45, "RPBE": 3.29, "spread": "0.35 eV, or 10% of their mean size"}, "activation energy, with its formation, eV": {"r²SCAN": 5.26, "PBEsol": 5.03, "RPBE": 4.72, "spread": "0.54 eV, or 11% of their mean size"}, "r²SCAN migration volume": 2.6, "rates": {"r²SCAN unstable mode, i THz": 2.8, "r²SCAN Vineyard prefactor from form 1, in the fixed cell, THz": 330.0, "prefactor with thermal expansion, as used, THz": 680.0, "log10 of the passages over one such saddle each way, per second, over the number of defects in the lowest form": {"100 °C": {"r²SCAN": -34.3, "PBEsol": -31.8, "RPBE": -29.6, "spread": 4.7}, "300 °C": {"r²SCAN": -17.1, "PBEsol": -15.5, "RPBE": -14.1, "spread": 3.0}, "400 °C": {"r²SCAN": -12.4, "PBEsol": -11.0, "RPBE": -9.8, "spread": 2.6}}}, "log10 of the defect's own diffusion coefficient at 300 °C, in cm²/s": {"r²SCAN": -31.9, "PBEsol": -30.3, "RPBE": -28.9}, "limiting saddle, in r²SCAN": {"moving atoms": [{"element": "Al", "off the straight line": 0.1, "neighbours": {"Al": "3 at 2.77, 1 at 2.83, 1 at 2.85, 1 at 2.93, 1 at 2.95, 1 at 2.98, 1 at 3.01, 1 at 3.08, 1 at 3.14", "Zr": "1 at 2.95"}, "Bader charge": 0.07, "Bader volume": 17.3}, {"element": "Zr", "off the straight line": 0.04, "neighbours": {"Al": "1 at 2.72, 2 at 2.74, 1 at 2.79, 2 at 2.95, 1 at 3.06", "Zr": "1 at 3.34"}, "Bader charge": 0.8, "Bader volume": 19.6}], "structure": {"elements, in order": "Al96Zr31", "positions": [[-0.1089, -9.9537, -8.7336], [-2.0132, -8.0548, -8.6007], [-0.0512, -9.8972, -4.1262], [-2.0233, -7.9591, -4.2937], [-2.0149, -10.004, -2.1454], [-2.0013, -10.0087, -15.07], [2.0022, -12.0055, 0.0011], [0.001, -10.0073, 0.0011], [2.0096, -12.0111, -12.9357], [0.0025, -10.004, -12.9508], [0.0024, -12.0019, -10.8309], [-1.8294, -10.1892, -6.3104], [3.9394, -10.0034, -8.5598], [1.9804, -8.0983, -8.5346], [3.9973, -10.0111, -4.3244], [1.9858, -8.0142, -4.3409], [2.0119, -9.9981, -2.1434], [2.0024, -10.0071, -15.0657], [-3.9797, -6.0409, -8.6226], [2.0506, -12.0581, -8.7056], [-3.974, -6.0447, -4.3096], [2.117, -12.1042, -4.1875], [-5.994, -6.0197, -2.1543], [-6.0009, -6.0086, -15.052], [-2.005, -8.0064, 0.0024], [-3.999, -6.0078, 0.0026], [-2.0021, -8.0013, -12.9382], [-3.9985, -6.0081, -12.9237], [-3.9857, -8.0135, -10.7627], [-3.895, -8.1206, -6.4888], [-0.0073, -6.0559, -8.5954], [-2.0322, -3.9984, -8.6107], [0.0042, -6.0095, -4.3249], [-2.0043, -4.0072, -4.313], [-2.0067, -6.0021, -2.1722], [-2.0005, -6.0045, -15.0497], [2.006, -8.0064, -0.0021], [-0.003, -6.0039, 0.0024], [2.0047, -8.0068, -12.9146], [0.0022, -6.0013, -12.9157], [-0.0088, -8.0141, -10.7864], [-0.0073, -8.1056, -6.4916], [4.0148, -6.0115, -8.5823], [2.0143, -4.002, -8.6051], [3.9973, -6.0218, -4.323], [2.0029, -4.0089, -4.3129], [2.0051, -6.0071, -2.1871], [2.0022, -6.0055, -15.0391], [6.004, -8.0082, -0.0045], [4.0044, -6.008, -0.0053], [6.0027, -8.0079, -12.9045], [4.0026, -6.0099, -12.9025], [3.9973, -8.0134, -10.7398], [3.9322, -8.0798, -6.4651], [0.0269, -13.9268, -8.5767], [-1.9448, -11.918, -8.5693], [0.0213, -14.0, -4.3504], [-2.0213, -12.0701, -4.277], [6.0057, -6.0097, -2.1684], [6.0019, -6.0102, -15.0483], [-1.9985, -4.0022, 0.0025], [4.0051, -10.0021, -0.0012], [-1.9963, -4.005, -12.9144], [4.005, -10.0061, -12.9133], [-3.9994, -4.0047, -10.781], [-4.0949, -3.9231, -6.4642], [0.0018, -2.0083, -8.6237], [5.998, -7.9959, -8.5901], [0.0019, -1.9992, -4.3001], [6.0042, -7.9905, -4.3187], [-1.9958, -1.9997, -2.1888], [-1.9981, -2.0036, -15.0461], [2.0015, -4.0059, -0.0009], [-0.0003, -2.0048, 0.0004], [2.0016, -4.008, -12.9054], [0.0007, -2.0041, -12.9058], [0.0047, -4.0047, -10.771], [-0.0026, -4.0188, -6.4307], [-3.9156, -10.0186, -8.5671], [-5.9697, -8.0244, -8.6113], [-3.9965, -10.0188, -4.3139], [-5.9909, -8.0002, -4.3107], [1.9959, -2.0066, -2.1805], [1.9992, -2.0066, -15.0491], [-1.9989, -12.0086, -0.0088], [-4.0062, -10.0107, -0.0003], [-2.0059, -12.0186, -12.9366], [-4.0046, -10.009, -12.9305], [4.0093, -4.0065, -10.749], [4.0481, -3.9584, -6.4674], [-6.0039, -8.011, -0.0005], [0.0019, -14.0074, -0.009], [-6.0001, -8.0109, -12.9184], [-0.0027, -14.0195, -12.9223], [0.0014, -0.0053, -10.7623], [0.0119, 0.0375, -6.4386], [-2.0166, -10.0087, -10.7417], [-0.0004, -12.0138, -15.1949], [0.0086, -11.9997, -2.058], [1.0433, -10.862, -6.4434], [2.0078, -10.0081, -10.694], [-5.9403, -6.0332, -6.5735], [-5.9952, -6.029, -10.6748], [-4.0037, -8.0083, -15.1912], [-4.0059, -8.0163, -2.038], [-2.01, -5.9916, -6.5642], [-1.9957, -5.9937, -10.6677], [0.003, -8.0049, -15.1917], [-0.005, -7.9924, -2.0376], [2.0068, -5.9996, -6.5685], [2.0003, -6.0119, -10.6307], [4.0044, -8.0057, -15.1854], [4.0024, -8.0095, -2.0561], [6.0209, -5.9773, -6.5554], [6.0097, -6.004, -10.634], [-3.9998, -4.0026, -15.1875], [-3.9918, -4.0005, -2.0323], [-1.976, -1.9987, -6.5709], [-1.996, -2.0015, -10.6549], [0.0019, -4.0049, -15.1832], [-0.0001, -4.0077, -2.0337], [1.9699, -2.0036, -6.5692], [2.0057, -2.0066, -10.6602], [4.0017, -4.0095, -15.1886], [3.9978, -4.0047, -2.0448], [-0.0002, -0.0033, -15.1858], [0.0028, -0.0034, -2.037]]}}}, "along c": "The search found no route that advances without end."}, "for reference, copper's vacancy, calculated alike": {"migration barrier, eV": {"r²SCAN": 0.81, "PBEsol": 0.82, "RPBE": 0.69}, "activation energy, with its formation, eV": {"r²SCAN": 1.96, "PBEsol": 2.07, "RPBE": 1.68}}, "run_times": ["r²SCAN relaxation of the crystal, and its stresses in each functional, in our DFT code (8 atoms): 140 s on 16 vCPUs (AMD EPYC).", "r²SCAN relaxation in our DFT code, 3 runs (127 to 128 atoms): 16 to 119 s each on 16 vCPUs (AMD EPYC).", "r²SCAN single point, with a search for lower electronic states, in our DFT code (128 atoms): 191 s on 16 vCPUs (AMD EPYC).", "PBEsol single point, with a search for lower electronic states, in our DFT code, 5 runs (127 to 128 atoms): 12 to 20 s each on one H200.", "RPBE single point, with a search for lower electronic states, in our DFT code, 5 runs (127 to 128 atoms): 12 to 20 s each on one H200.", "r²SCAN vibrations in our DFT code, 4 runs (127 to 128 atoms): 14 to 591 s each on one H200.", "search for forms and paths on a learned potential (127 atoms): 1,247 s on 16 vCPUs (AMD EPYC).", "r²SCAN single points on proposed structures in our DFT code, 2 runs (127 atoms): 69 to 184 s each on 16 vCPUs (AMD EPYC).", "r²SCAN relaxation in our DFT code (127 atoms): 9 s on one H200.", "r²SCAN climbing-image elastic band in our DFT code, 2 runs (127 atoms): 22 s each on one H200.", "r²SCAN single point, with a search for lower electronic states, in our DFT code, 3 runs (127 atoms): 16 to 21 s each on one H200.", "r²SCAN single point, with a search for lower electronic states, in our DFT code (127 atoms): 22 s on one H100."]}